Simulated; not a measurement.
{"material": "amorphous Si₇₁Sc₂₉ oxynitride with 18% N", "family": "silicate, aluminate and oxynitride glasses", "design": {"Al": 0, "Mg": 0, "Sr": 0, "La": 0, "Y": 0, "Sc": 29, "Ta": 0, "Ti": 0, "nitrogen": 18}, "nominal_atomic_percent": {"Si": 26.28, "Sc": 10.73, "O": 51.65, "N": 11.34}, "method": "One small cell of this glass, which a learned potential quenched from the melt. r²SCAN in the DFT code relaxed the atoms without spin, in a cell whose volume the potential had set, and HSE06 was run on the result. A gap lies between a cell's highest filled and lowest empty levels at Γ, so tail and defect states count. The formation energy is from the elements' crystals and O₂ and N₂ molecules, with no correction. The quench is many orders of magnitude faster than any real melt's, and the glass has no hydrogen or pores, so a deposited film may be denser or lighter. This composition may crystallise, unmix or lose nitrogen when it is really melted.", "check_against_measurements": "None of these values has been checked against measurements.", "atoms_in_the_cell": {"N": 9, "O": 42, "Sc": 9, "Si": 21}, "shows_crystalline_order": false, "formation_energy_ev_per_atom": -2.729, "r2scan_gap_ev": 3.449, "hse06_gap_ev": 4.632, "relaxation": {"converged": true, "steps": 9, "energy_change_ev": -0.134, "largest_force_left_ev_per_angstrom": 0.041}, "structure_from_the_learned_potential": {"cubic_cell_side_angstrom": 10.203, "positions_angstrom": {"N": [[2.383, 7.734, 2.889], [6.384, 6.326, 7.827], [8.208, 2.187, 8.633], [3.703, 7.273, 8.661], [4.731, 8.099, 3.551], [8.968, 9.588, 8.635], [6.61, 3.867, 0.322], [3.51, 0.446, 3.146], [1.193, 8.124, 9.341]], "O": [[4.764, 7.523, 6.154], [1.961, 2.823, 0.708], [9.303, 3.556, 0.554], [7.797, 0.762, 0.646], [2.052, 8.46, 6.678], [2.094, 0.668, 5.486], [4.345, 6.022, 1.759], [6.043, 9.115, 8.666], [0.147, 6.342, 4.327], [7.696, 8.689, 2.02], [0.067, 8.74, 4.516], [8.188, 2.227, 5.591], [9.167, 7.162, 7.599], [2.057, 3.703, 8.322], [7.473, 3.56, 3.424], [5.766, 1.764, 4.245], [0.52, 3.895, 3.335], [6.724, 3.723, 7.08], [2.767, 2.724, 4.006], [1.684, 5.435, 0.029], [3.869, 10.17, 7.424], [3.779, 8.928, 1.003], [8.057, 0.93, 3.262], [4.019, 4.103, 10.008], [5.806, 0.28, 2.105], [1.458, 6.101, 7.567], [5.468, 5.87, 4.12], [3.868, 5.188, 6.964], [7.04, 8.123, 5.263], [10.101, 7.587, 2.056], [1.373, 0.326, 8.041], [4.908, 2.802, 1.993], [1.596, 4.193, 5.794], [8.513, 4.81, 8.571], [6.414, 1.022, 6.909], [0.075, 0.699, 0.008], [8.525, 6.987, 0.135], [8.257, 5.46, 5.816], [0.848, 1.095, 3.087], [4.902, 1.584, 9.823], [7.941, 6.048, 2.553], [2.876, 5.337, 3.853]], "Sc": [[0.347, 2.325, 1.605], [2.981, 7.029, 0.489], [7.658, 7.909, 8.736], [10.116, 6.177, 9.193], [4.453, 9.928, 9.495], [9.026, 4.847, 3.966], [9.085, 7.513, 5.669], [6.213, 4.823, 2.238], [5.692, 9.5, 6.752]], "Si": [[2.183, 1.187, 3.942], [1.914, 4.089, 4.187], [8.542, 7.327, 1.724], [3.841, 6.516, 3.254], [2.401, 3.972, 9.913], [4.74, 6.493, 7.513], [7.403, 0.069, 2.034], [7.375, 2.113, 4.178], [4.909, 1.403, 2.89], [5.672, 7.394, 4.743], [7.468, 5.167, 7.253], [5.143, 3.013, 0.297], [8.074, 3.593, 9.704], [3.593, 9.005, 2.661], [2.349, 10.071, 6.836], [2.315, 4.746, 7.11], [8.696, 0.799, 9.5], [0.425, 9.652, 9.064], [7.413, 2.247, 7.084], [2.147, 7.561, 8.03], [0.726, 7.678, 3.492]]}}, "structure_relaxed_by_dft": {"cubic_cell_side_angstrom": 10.203, "positions_angstrom": {"N": [[2.373, 7.736, 2.876], [6.387, 6.309, 7.842], [8.182, 2.186, 8.641], [3.712, 7.295, 8.662], [4.704, 8.078, 3.577], [8.922, 9.59, 8.615], [6.617, 3.861, 0.341], [3.524, 0.452, 3.152], [1.179, 8.139, 9.321]], "O": [[4.777, 7.528, 6.162], [1.961, 2.819, 0.718], [9.311, 3.547, 0.545], [7.811, 0.752, 0.661], [2.052, 8.463, 6.663], [2.085, 0.643, 5.457], [4.342, 6.038, 1.753], [6.008, 9.12, 8.618], [0.128, 6.364, 4.312], [7.68, 8.673, 2.02], [0.072, 8.745, 4.529], [8.202, 2.263, 5.584], [9.158, 7.161, 7.639], [2.029, 3.706, 8.344], [7.536, 3.544, 3.4], [5.791, 1.774, 4.228], [0.531, 3.885, 3.377], [6.711, 3.71, 7.086], [2.769, 2.721, 4.028], [1.704, 5.447, 0.052], [3.835, 10.189, 7.429], [3.789, 8.934, 1.001], [8.063, 0.907, 3.265], [4.014, 4.08, 9.997], [5.806, 0.271, 2.106], [1.46, 6.117, 7.577], [5.462, 5.855, 4.108], [3.86, 5.195, 6.99], [7.056, 8.109, 5.251], [10.086, 7.617, 2.069], [1.317, 0.333, 8.003], [4.913, 2.804, 1.991], [1.602, 4.202, 5.811], [8.521, 4.801, 8.571], [6.458, 1.004, 6.852], [0.056, 0.709, 10.176], [8.526, 6.986, 0.137], [8.27, 5.458, 5.844], [0.876, 1.079, 3.043], [4.923, 1.567, 9.839], [7.949, 6.045, 2.564], [2.886, 5.337, 3.864]], "Sc": [[0.345, 2.301, 1.571], [2.997, 7.034, 0.491], [7.632, 7.909, 8.742], [10.117, 6.21, 9.169], [4.443, 9.932, 9.486], [9.059, 4.838, 4.031], [9.106, 7.533, 5.662], [6.255, 4.792, 2.277], [5.636, 9.531, 6.719]], "Si": [[2.183, 1.192, 3.928], [1.929, 4.09, 4.212], [8.546, 7.325, 1.727], [3.836, 6.519, 3.253], [2.393, 3.975, 9.926], [4.749, 6.5, 7.52], [7.401, 0.057, 2.045], [7.401, 2.106, 4.172], [4.918, 1.405, 2.887], [5.686, 7.371, 4.746], [7.46, 5.154, 7.266], [5.146, 3.01, 0.294], [8.082, 3.598, 9.71], [3.604, 9.007, 2.662], [2.318, 10.073, 6.823], [2.308, 4.75, 7.141], [8.673, 0.794, 9.494], [0.387, 9.65, 9.033], [7.419, 2.245, 7.079], [2.159, 7.577, 8.023], [0.725, 7.697, 3.484]]}}, "run_times": ["a learned potential's quench at 7 K/ps in LAMMPS, 4 melts to a run, 4 runs (397 to 400 atoms): 3,496 to 4,926 s each on 4 vCPUs (AMD EPYC).", "a learned potential's quench of 6 small cells in LAMMPS (81 atoms): 208 s on 4 vCPUs (Intel Xeon).", "r²SCAN relaxation, 6 runs (81 atoms): 26 to 90 s each on 16 vCPUs (AMD EPYC, Intel Xeon).", "r²SCAN single point, 6 runs (81 atoms): 6 to 15 s each on 16 vCPUs (AMD EPYC, Intel Xeon).", "HSE06 single point, 6 runs (81 atoms): 12 to 22 s each on 16 vCPUs (AMD EPYC, Intel Xeon)."]}